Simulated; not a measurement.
{"series": "Clusters of 4 Al atoms", "what_changes": "the substrate", "about": "These values are gathered from the members' own records, and the series may have further members that aren't given here. A pair of members is compared in the methods that have both. The methods disagree on it if two put it in opposite orders, each by more than any stated margin, and it's otherwise too close to tell if one is within that margin. Signs are counted likewise. A percentage is null where the mean size is within the margin. Agreement between methods doesn't show that they're right.", "quantities": [{"quantity": "heaped less flat, for the whole cluster (positive if flat is lower), in eV", "methods_and_checks": ["Slab DFT in our DFT code, on the lowest flat and heaped clusters that a search with learned potentials and DFT found. Each semilocal method relaxed those, and any hybrid's or VASP's values are single points. A positive binding is a gain. One that breaks or much stretches a bond of the slab counts as reacted, and is used only where no other was found, or where most clusters react. A cluster is heaped if an atom sits on top of others, or stands over 1.2 Å above one and clearly further from the slab, so an upright one counts. Any other is called flat, and can be tilted, puckered or even three-dimensional. Either may be a saddle. This method missed our own marks against measurements. In r²SCAN+rVV10, dimers' binding on metals had a median error of 47% (0.09 eV; always guessing the measured median gives 34%), too strong in 6 of 14, with the right sign in 10 of 11 changes over 0.1 eV. Lone atoms' binding, nearly all on metals, had a median error of 26% (0.53 eV; always guessing the measured median gives 15%), too strong in 21 of 26, with the right sign in 48 of 62 changes over 0.1 eV. Whether the flat cluster of six is the lower gave the observed wetting in 50 of 59 pairs, and wrongly said 'wets' in 9 and 'does not wet' in 0, while guessing that metals alone are wetted gets 50. No nitride, silica or passivated face was among these. The search can miss a form's lowest cluster, and the slab, its mesh or a sheet's cell can be too small. A search of twice the effort from another seed, on 25 random pairs whose surface mostly stays intact, ended over 0.1 eV lower for 8 of 129 structures and as much higher for 1 (by at most 1.2 eV, or 11% of that one's binding against free atoms). It found 6 forms that the first hadn't, and missed 3. With a denser mesh (and a metal one layer thicker) or a wider sheet, the binding per atom of 12 clusters of four against free atoms moved by at most 0.09 eV (2%). Heaped less flat moved by at most 0.11 eV (10% of its mean size), but for one case whose new search missed the lowest heap, by 2.0 eV."], "members": [{"member": "4H-SiC(0001), with one H on each top Si atom", "note": "In PBEsol its lone adatom is another, from a wider search. Its own record lists doubts.", "r²SCAN+rVV10": 0.12, "PBEsol": 0.41, "rev-vdW-DF2": 0.38, "HSE06+D3(BJ)": 0.64}, {"member": "Ag(111)", "r²SCAN+rVV10": 0.61, "RPBE": 0.44, "PBEsol": 0.61}, {"member": "Al(111)", "r²SCAN+rVV10": 0.51, "RPBE": 0.38, "PBEsol": 0.54}, {"member": "Co(0001)", "note": "Its own record lists doubts.", "RPBE": 0.85, "r²SCAN+rVV10": 0.92}, {"member": "Cu(100)", "note": "Its own record lists doubts.", "r²SCAN+rVV10": 1.87, "RPBE": 1.41, "PBEsol": 1.82}, {"member": "Cu(111)", "note": "Its own record lists doubts.", "r²SCAN+rVV10": 0.71, "RPBE": 0.5, "PBEsol": 0.72}, {"member": "Ir(111)", "r²SCAN+rVV10": 1.77, "RPBE": 1.39, "PBEsol": 1.67}, {"member": "Pt(111)", "note": "A reacted structure lies 0.3 eV lower in r²SCAN+rVV10. Its own record lists doubts.", "r²SCAN+rVV10": 1.75, "RPBE": 1.32, "PBEsol": 1.64}, {"member": "Rh(111)", "note": "Its own record lists doubts.", "PBEsol": 1.79, "r²SCAN+rVV10": 1.84, "RPBE": 1.45}, {"member": "Ru(0001)", "note": "Its own record lists doubts.", "r²SCAN+rVV10": 1.71, "RPBE": 1.33, "PBEsol": 1.63}, {"member": "Ru(0001), with a full layer of H in fcc hollows", "note": "A reacted structure lies 0.7 eV lower in r²SCAN+rVV10. Its own record lists doubts.", "r²SCAN+rVV10": 0.33, "RPBE": 0.16, "PBEsol": 0.47}, {"member": "Ru(0001), with a quarter layer of O in hcp hollows (2×2)", "note": "A reacted structure lies 3.5 eV lower in r²SCAN+rVV10. Its own record lists doubts.", "r²SCAN+rVV10": 0.96, "RPBE": 0.69, "PBEsol": 1.09}, {"member": "Si(111), with one CH₃ on each top Si atom", "note": "A cluster on top may be only metastable, and bindings can't be compared between metals here. Its own record lists doubts.", "r²SCAN+rVV10": 0.07, "PBEsol": -0.13, "rev-vdW-DF2": 0.09, "HSE06+D3(BJ)": 0.04}, {"member": "Si(111), with one H on each top Si atom", "note": "Its flat form's atoms differ in height by 1.4 Å, so that form isn't a level layer. A reacted structure lies 2.1 eV lower in r²SCAN+rVV10. Its own record lists doubts.", "r²SCAN+rVV10": 0.44, "HSE06+D3(BJ)": 0.39}, {"member": "TiN(111), with a full layer of F in the places of the next N", "note": "A reacted structure lies 3.6 eV lower in r²SCAN+rVV10. Its own record lists doubts.", "r²SCAN+rVV10": -0.06, "RPBE": -0.06, "PBEsol": -0.24}, {"member": "TiN(111), with a full layer of NH in the places of the next N", "note": "A reacted structure lies 1.7 eV lower in r²SCAN+rVV10. Its own record lists doubts.", "r²SCAN+rVV10": -0.63, "RPBE": -0.75, "PBEsol": -0.25}, {"member": "TiN(111), with a full layer of O in the places of the next N", "note": "Its own record lists doubts.", "r²SCAN+rVV10": -0.44, "RPBE": -0.44, "PBEsol": -0.29}, {"member": "W(110)", "r²SCAN+rVV10": 1.65, "RPBE": 1.3, "PBEsol": 1.56}, {"member": "a free monolayer of MoS₂, with one top S in 16 missing", "note": "Its flat form's atoms differ in height by 1.5 Å, so that form isn't a level layer. Its own record lists doubts.", "r²SCAN+rVV10": -0.55, "PBEsol": -0.37, "rev-vdW-DF2": -0.2, "HSE06+D3(BJ)": -0.44}, {"member": "bare C54-TiSi₂(001)", "note": "Its own record lists doubts.", "r²SCAN+rVV10": 1.35, "RPBE": 0.99, "PBEsol": 1.3}, {"member": "bare CoSi₂(111), ending in a Si–Co–Si trilayer", "note": "Its flat form's atoms differ in height by 1.0 Å, so that form isn't a level layer.", "r²SCAN+rVV10": 2.34, "RPBE": 1.81}, {"member": "bare GaAs(110)", "note": "Its flat form's atoms differ in height by 1.1 Å, so that form isn't a level layer. Its heaped form reaches 1.4 Å deeper than the flat one, into the surface or a hollow of it, and so isn't a mound on top. Its own record lists doubts.", "r²SCAN+rVV10": 0.3, "PBEsol": 0.01, "rev-vdW-DF2": 0.09, "HSE06+D3(BJ)": 0.01}, {"member": "bare GaN(10-10)", "note": "Its own record lists doubts.", "r²SCAN+rVV10": 1.94, "PBEsol": 1.76, "rev-vdW-DF2": 1.92, "HSE06+D3(BJ)": 1.97}, {"member": "bare Ge(100), with buckled dimers (p(2×2))", "note": "Its heaped form reaches 1.6 Å deeper than the flat one, into the surface or a hollow of it, and so isn't a mound on top. Its own record lists doubts.", "r²SCAN+rVV10": 1.19, "PBEsol": 0.98, "rev-vdW-DF2": 0.79, "HSE06+D3(BJ)": 0.79}, {"member": "bare InP(110)", "note": "Its flat form's atoms differ in height by 1.1 Å, so that form isn't a level layer. Its heaped form reaches 1.5 Å deeper than the flat one, into the surface or a hollow of it, and so isn't a mound on top. A reacted structure lies 0.7 eV lower in r²SCAN+rVV10. Its own record lists doubts.", "r²SCAN+rVV10": 1.08, "PBEsol": 0.94, "rev-vdW-DF2": 0.79, "HSE06+D3(BJ)": 0.99}, {"member": "bare MgO(100)", "r²SCAN+rVV10": 0.75, "PBEsol": 0.72, "HSE06+D3(BJ)": 0.83}, {"member": "bare RuAl(110)", "note": "Its own record lists doubts.", "PBEsol": 1.28, "r²SCAN+rVV10": 1.34, "RPBE": 0.94}, {"member": "bare RuO₂(110)", "note": "A reacted structure lies 3.0 eV lower in PBEsol. Its own record lists doubts.", "PBEsol": 1.02, "r²SCAN+rVV10": 0.94, "RPBE": 0.71}, {"member": "bare Si(100), with buckled dimers (p(2×2))", "note": "In rev-vdW-DF2 its lone adatom is another, from a wider search. In PBEsol and rev-vdW-DF2 a structure is from another search. Its own record lists doubts.", "r²SCAN+rVV10": 1.38, "PBEsol": 1.44, "rev-vdW-DF2": 1.18, "HSE06+D3(BJ)": 1.08}, {"member": "bare TaC(100)", "r²SCAN+rVV10": 1.14, "RPBE": 0.87, "PBEsol": 1.19}, {"member": "bare TiC(100)", "r²SCAN+rVV10": 1.72, "RPBE": 1.31, "PBEsol": 1.6}, {"member": "bare TiN(100)", "r²SCAN+rVV10": 1.58, "RPBE": 1.16, "PBEsol": 1.54}, {"member": "bare TiN(111), ending in Ti", "note": "Its own record lists doubts.", "PBEsol": 1.55, "r²SCAN+rVV10": 1.46, "RPBE": 1.22}, {"member": "bare WC(0001), ending in W", "note": "In PBEsol and RPBE a structure is from another search. Its own record lists doubts.", "r²SCAN+rVV10": 1.69, "RPBE": 1.33, "PBEsol": 1.66}, {"member": "bare ZrN(100)", "r²SCAN+rVV10": 1.05, "RPBE": 0.76, "PBEsol": 1.04}, {"member": "bare monoclinic HfO₂(-111)", "note": "Its own record lists doubts.", "r²SCAN+rVV10": 0.22, "PBEsol": 0.29, "rev-vdW-DF2": 0.45, "HSE06+D3(BJ)": 0.26}, {"member": "bare tetragonal W₂N(001), of the β-Mo₂N type", "note": "Its own record lists doubts.", "PBEsol": 1.58, "r²SCAN+rVV10": 1.66, "RPBE": 1.07}, {"member": "bare α-Al₂O₃(0001)", "note": "Its flat form's atoms differ in height by 1.8 Å, so that form isn't a level layer.", "r²SCAN+rVV10": -0.46, "PBEsol": -0.57, "rev-vdW-DF2": -0.5, "HSE06+D3(BJ)": -0.61}, {"member": "bare β-Mo₂N(001)", "note": "Its own record lists doubts.", "PBEsol": 1.37, "r²SCAN+rVV10": 1.36, "RPBE": 0.84}, {"member": "bare β-Si₃N₄(0001)", "note": "Its own record lists doubts.", "r²SCAN+rVV10": 0.56, "HSE06+D3(BJ)": 0.4}, {"member": "bare θ-TaN(0001), ending in Ta", "note": "Its own record lists doubts.", "PBEsol": 1.65, "r²SCAN+rVV10": 1.6, "RPBE": 1.31}, {"member": "graphene", "r²SCAN+rVV10": 0.14, "PBEsol": -0.06, "rev-vdW-DF2": 0.12}, {"member": "hydroxylated monoclinic HfO₂(-111), with 2.3 terminal OH and 2.3 bridging OH per nm²", "note": "Its flat form's atoms differ in height by 1.2 Å, so that form isn't a level layer. Its own record lists doubts.", "r²SCAN+rVV10": -0.05, "PBEsol": -0.03, "rev-vdW-DF2": -0.08, "HSE06+D3(BJ)": -0.08}, {"member": "hydroxylated α-Al₂O₃(0001), with 15.3 bridging OH per nm²", "note": "Its flat form's atoms differ in height by 1.2 Å, so that form isn't a level layer. In PBEsol its lone adatom is another, from a wider search. Its own record lists doubts.", "r²SCAN+rVV10": -0.97, "HSE06+D3(BJ)": -0.91}, {"member": "monolayer 1T-HfS₂", "note": "Its flat form's atoms differ in height by 1.0 Å, so that form isn't a level layer. Its own record lists doubts.", "r²SCAN+rVV10": -0.14, "PBEsol": -0.18, "rev-vdW-DF2": -0.03, "HSE06+D3(BJ)": -0.18}, {"member": "monolayer 1T-PtSe₂", "note": "Its flat form's atoms differ in height by 1.4 Å, so that form isn't a level layer. A reacted structure lies 3.5 eV lower in r²SCAN+rVV10. Its own record lists doubts.", "r²SCAN+rVV10": 0.03, "PBEsol": 0.02, "rev-vdW-DF2": -0.02, "HSE06+D3(BJ)": 0.13}, {"member": "monolayer 1T-SnS₂", "note": "Its flat form's atoms differ in height by 1.5 Å, so that form isn't a level layer. A reacted structure lies 5.3 eV lower in r²SCAN+rVV10. Its own record lists doubts.", "r²SCAN+rVV10": 0.92, "PBEsol": 0.62, "rev-vdW-DF2": 0.67, "HSE06+D3(BJ)": 1.28}, {"member": "monolayer MoSe₂", "note": "Its own record lists doubts.", "r²SCAN+rVV10": 0.63, "PBEsol": 0.59, "rev-vdW-DF2": 0.68, "HSE06+D3(BJ)": 0.74}, {"member": "monolayer MoS₂", "note": "Its own record lists doubts.", "r²SCAN+rVV10": 0.62, "PBEsol": 0.54, "rev-vdW-DF2": 0.63, "HSE06+D3(BJ)": 0.72}, {"member": "monolayer MoTe₂", "note": "Its own record lists doubts.", "r²SCAN+rVV10": 0.46, "PBEsol": 0.43, "rev-vdW-DF2": 0.64, "HSE06+D3(BJ)": 0.56, "r²SCAN+rVV10 in VASP": 0.46}, {"member": "monolayer WSe₂", "note": "Its own record lists doubts.", "r²SCAN+rVV10": 0.63, "PBEsol": 0.64, "rev-vdW-DF2": 0.68, "HSE06+D3(BJ)": 0.76}, {"member": "monolayer WS₂", "note": "Its own record lists doubts.", "r²SCAN+rVV10": 0.6, "PBEsol": 0.66, "rev-vdW-DF2": 0.68, "HSE06+D3(BJ)": 0.73, "r²SCAN+rVV10 in VASP": 0.6}, {"member": "monolayer h-BN", "r²SCAN+rVV10": -0.04, "PBEsol": -0.25, "rev-vdW-DF2": -0.01, "HSE06+D3(BJ)": -0.06}, {"member": "α-cristobalite SiO₂(101) with 2.4 OSiMe₃ and 2.4 OH per nm²", "note": "Its flat form's atoms differ in height by 1.5 Å, so that form isn't a level layer. Its heaped form reaches 3.4 Å deeper than the flat one, into the surface or a hollow of it, and so isn't a mound on top. A reacted structure lies 1.8 eV lower in r²SCAN+rVV10. Its own record lists doubts.", "r²SCAN+rVV10": -0.62, "PBEsol": -0.49, "rev-vdW-DF2": -0.54, "HSE06+D3(BJ)": -0.74}, {"member": "α-cristobalite SiO₂(101) with 4.9 F per nm²", "note": "A reacted structure lies 1.3 eV lower in r²SCAN+rVV10. Its own record lists doubts.", "r²SCAN+rVV10": 0.04, "PBEsol": 0.03, "rev-vdW-DF2": 0.03, "HSE06+D3(BJ)": 0.06}, {"member": "α-cristobalite SiO₂(101) with 4.9 single silanols per nm²", "note": "Its flat form's atoms differ in height by 1.3 Å, so that form isn't a level layer. A reacted structure lies 0.4 eV lower in r²SCAN+rVV10. Its own record lists doubts.", "r²SCAN+rVV10": -0.09, "PBEsol": -0.1, "rev-vdW-DF2": -0.15, "HSE06+D3(BJ)": -0.06}, {"member": "β-Si₃N₄(10-10) with 4.5 NH₂ and 4.5 NH per nm²", "note": "Its own record lists doubts.", "r²SCAN+rVV10": 0.5, "PBEsol": 0.37, "rev-vdW-DF2": 0.56, "HSE06+D3(BJ)": 0.53}, {"member": "θ-TaN(0001), with a full layer of NH in the places of the next N", "note": "A reacted structure lies 2.2 eV lower in PBEsol. Its own record lists doubts.", "PBEsol": -0.7, "r²SCAN+rVV10": -0.91, "RPBE": -1.15}], "agreement": {"margin": 0.05, "PBEsol against r²SCAN+rVV10": {"on_each_member's_sign": {"agree": 46, "disagree": 2, "too_close_to_tell": 5}, "on_each_pair's_order": {"agree": 1260, "disagree": 21, "too_close_to_tell": 97}, "mean_difference": -0.0211, "mean_absolute_difference_as_percent_of_the_mean_size": 11.7, "mean_absolute_difference_in_changes_between_members_as_percent_of_their_mean_size": 16.3}, "RPBE against r²SCAN+rVV10": {"on_each_member's_sign": {"agree": 29, "disagree": 0}, "on_each_pair's_order": {"agree": 368, "disagree": 5, "too_close_to_tell": 33}, "mean_difference": -0.299, "mean_absolute_difference_as_percent_of_the_mean_size": 24.2, "mean_absolute_difference_in_changes_between_members_as_percent_of_their_mean_size": 19.8}, "HSE06+D3(BJ) against r²SCAN+rVV10": {"on_each_member's_sign": {"agree": 22, "disagree": 0, "too_close_to_tell": 6}, "on_each_pair's_order": {"agree": 340, "disagree": 15, "too_close_to_tell": 23}, "mean_difference": 0.00964, "mean_absolute_difference_as_percent_of_the_mean_size": 23.6, "mean_absolute_difference_in_changes_between_members_as_percent_of_their_mean_size": 27.3}, "rev-vdW-DF2 against r²SCAN+rVV10": {"on_each_member's_sign": {"agree": 20, "disagree": 0, "too_close_to_tell": 5}, "on_each_pair's_order": {"agree": 261, "disagree": 3, "too_close_to_tell": 36}, "mean_difference": -0.0028, "mean_absolute_difference_as_percent_of_the_mean_size": 24.1, "mean_absolute_difference_in_changes_between_members_as_percent_of_their_mean_size": 27.8}, "r²SCAN+rVV10 in VASP against r²SCAN+rVV10": {"on_each_member's_sign": {"agree": 2, "disagree": 0}, "on_each_pair's_order": {"agree": 1, "disagree": 0}, "mean_difference": 0.0, "mean_absolute_difference_as_percent_of_the_mean_size": 0.0, "mean_absolute_difference_in_changes_between_members_as_percent_of_their_mean_size": 0.0}}}, {"quantity": "binding per atom, against lone adatoms, in eV", "methods_and_checks": ["Slab DFT in our DFT code, on the lowest flat and heaped clusters that a search with learned potentials and DFT found. Each semilocal method relaxed those, and any hybrid's or VASP's values are single points. A positive binding is a gain. One that breaks or much stretches a bond of the slab counts as reacted, and is used only where no other was found, or where most clusters react. A cluster is heaped if an atom sits on top of others, or stands over 1.2 Å above one and clearly further from the slab, so an upright one counts. Any other is called flat, and can be tilted, puckered or even three-dimensional. Either may be a saddle. This method missed our own marks against measurements. In r²SCAN+rVV10, dimers' binding on metals had a median error of 47% (0.09 eV; always guessing the measured median gives 34%), too strong in 6 of 14, with the right sign in 10 of 11 changes over 0.1 eV. Lone atoms' binding, nearly all on metals, had a median error of 26% (0.53 eV; always guessing the measured median gives 15%), too strong in 21 of 26, with the right sign in 48 of 62 changes over 0.1 eV. Whether the flat cluster of six is the lower gave the observed wetting in 50 of 59 pairs, and wrongly said 'wets' in 9 and 'does not wet' in 0, while guessing that metals alone are wetted gets 50. No nitride, silica or passivated face was among these. The search can miss a form's lowest cluster, and the slab, its mesh or a sheet's cell can be too small. A search of twice the effort from another seed, on 25 random pairs whose surface mostly stays intact, ended over 0.1 eV lower for 8 of 129 structures and as much higher for 1 (by at most 1.2 eV, or 11% of that one's binding against free atoms). It found 6 forms that the first hadn't, and missed 3. With a denser mesh (and a metal one layer thicker) or a wider sheet, the binding per atom of 12 clusters of four against free atoms moved by at most 0.09 eV (2%). Heaped less flat moved by at most 0.11 eV (10% of its mean size), but for one case whose new search missed the lowest heap, by 2.0 eV."], "members": [{"member": "4H-SiC(0001), with one H on each top Si atom", "note": "In PBEsol its lone adatom is another, from a wider search. Its own record lists doubts.", "r²SCAN+rVV10": 1.45, "PBEsol": 1.3, "rev-vdW-DF2": 1.28, "HSE06+D3(BJ)": 1.3}, {"member": "Ag(111)", "r²SCAN+rVV10": 0.62, "RPBE": 0.6, "PBEsol": 0.5}, {"member": "Al(111)", "r²SCAN+rVV10": 0.43, "RPBE": 0.37, "PBEsol": 0.42}, {"member": "Co(0001)", "note": "Its own record lists doubts.", "RPBE": 0.33, "r²SCAN+rVV10": 0.17}, {"member": "Cu(100)", "note": "Its own record lists doubts.", "r²SCAN+rVV10": 0.23, "RPBE": 0.23, "PBEsol": 0.21}, {"member": "Cu(111)", "note": "Its own record lists doubts.", "r²SCAN+rVV10": 0.34, "RPBE": 0.34, "PBEsol": 0.33}, {"member": "Ir(111)", "r²SCAN+rVV10": 0.15, "RPBE": 0.16, "PBEsol": 0.16}, {"member": "Mo(110)", "r²SCAN+rVV10": 0.32, "RPBE": 0.28, "PBEsol": 0.31}, {"member": "Pt(111)", "note": "A reacted structure lies 0.3 eV lower in r²SCAN+rVV10. Its own record lists doubts.", "r²SCAN+rVV10": -0.12, "RPBE": -0.1, "PBEsol": -0.09}, {"member": "Rh(111)", "note": "Its own record lists doubts.", "PBEsol": 0.15, "r²SCAN+rVV10": 0.14, "RPBE": 0.15}, {"member": "Ru(0001)", "note": "Its own record lists doubts.", "r²SCAN+rVV10": 0.15, "RPBE": 0.16, "PBEsol": 0.17}, {"member": "Ru(0001), with a full layer of H in fcc hollows", "note": "A reacted structure lies 0.7 eV lower in r²SCAN+rVV10. Its own record lists doubts.", "r²SCAN+rVV10": 0.49, "RPBE": 0.47, "PBEsol": 0.51}, {"member": "Ru(0001), with a quarter layer of O in hcp hollows (2×2)", "note": "A reacted structure lies 3.5 eV lower in r²SCAN+rVV10. Its own record lists doubts.", "r²SCAN+rVV10": 0.15, "RPBE": 0.13, "PBEsol": 0.16}, {"member": "Si(111), with one CH₃ on each top Si atom", "note": "A cluster on top may be only metastable, and bindings can't be compared between metals here. Its own record lists doubts.", "r²SCAN+rVV10": 1.49, "PBEsol": 1.55, "rev-vdW-DF2": 1.35, "HSE06+D3(BJ)": 1.31}, {"member": "Si(111), with one H on each top Si atom", "note": "Its flat form's atoms differ in height by 1.4 Å, so that form isn't a level layer. A reacted structure lies 2.1 eV lower in r²SCAN+rVV10. Its own record lists doubts.", "r²SCAN+rVV10": 1.09, "HSE06+D3(BJ)": 0.86}, {"member": "Ta(110)", "r²SCAN+rVV10": 0.32, "RPBE": 0.3, "PBEsol": 0.35}, {"member": "Ti(0001)", "note": "Its own record lists doubts.", "PBEsol": 0.24, "r²SCAN+rVV10": 0.34, "RPBE": 0.21}, {"member": "TiN(111), with a full layer of F in the places of the next N", "note": "A reacted structure lies 3.6 eV lower in r²SCAN+rVV10. Its own record lists doubts.", "r²SCAN+rVV10": 0.68, "RPBE": 0.49, "PBEsol": 0.57}, {"member": "TiN(111), with a full layer of NH in the places of the next N", "note": "A reacted structure lies 1.7 eV lower in r²SCAN+rVV10. Its own record lists doubts.", "r²SCAN+rVV10": -0.2, "RPBE": -0.11, "PBEsol": -0.26}, {"member": "TiN(111), with a full layer of O in the places of the next N", "note": "Its own record lists doubts.", "r²SCAN+rVV10": -0.14, "RPBE": -0.04, "PBEsol": -0.08}, {"member": "W(110)", "r²SCAN+rVV10": 0.33, "RPBE": 0.31, "PBEsol": 0.34}, {"member": "a free monolayer of MoS₂, with one top S in 16 missing", "note": "The lone adatom sits in the cell's one vacancy, so a binding against lone adatoms or smaller clusters sets one cluster on one vacancy against parts that each have their own. It's far weaker than the binding of an atom that arrives over the perfect sheet, and a negative value doesn't mean that the atoms repel. Its flat form's atoms differ in height by 1.5 Å, so that form isn't a level layer. Its own record lists doubts.", "r²SCAN+rVV10": 0.01, "PBEsol": 0.17, "rev-vdW-DF2": 0.19, "HSE06+D3(BJ)": -0.21}, {"member": "bare C54-TiSi₂(001)", "note": "Its own record lists doubts.", "r²SCAN+rVV10": 0.42, "RPBE": 0.39, "PBEsol": 0.44}, {"member": "bare CoSi₂(111), ending in a Si–Co–Si trilayer", "note": "Its flat form's atoms differ in height by 1.0 Å, so that form isn't a level layer.", "r²SCAN+rVV10": -0.47, "RPBE": -0.29}, {"member": "bare GaAs(110)", "note": "Its flat form's atoms differ in height by 1.1 Å, so that form isn't a level layer. Its heaped form reaches 1.4 Å deeper than the flat one, into the surface or a hollow of it, and so isn't a mound on top. Its own record lists doubts.", "r²SCAN+rVV10": 0.68, "PBEsol": 0.54, "rev-vdW-DF2": 0.57, "HSE06+D3(BJ)": 0.71}, {"member": "bare GaN(10-10)", "note": "Its own record lists doubts.", "r²SCAN+rVV10": 0.59, "PBEsol": 0.68, "rev-vdW-DF2": 0.54, "HSE06+D3(BJ)": 0.63}, {"member": "bare Ge(100), with buckled dimers (p(2×2))", "note": "Its heaped form reaches 1.6 Å deeper than the flat one, into the surface or a hollow of it, and so isn't a mound on top. Its own record lists doubts.", "r²SCAN+rVV10": 0.48, "PBEsol": 0.52, "rev-vdW-DF2": 0.48, "HSE06+D3(BJ)": 0.52}, {"member": "bare InP(110)", "note": "Its flat form's atoms differ in height by 1.1 Å, so that form isn't a level layer. Its heaped form reaches 1.5 Å deeper than the flat one, into the surface or a hollow of it, and so isn't a mound on top. A reacted structure lies 0.7 eV lower in r²SCAN+rVV10. Its own record lists doubts.", "r²SCAN+rVV10": 0.48, "PBEsol": 0.43, "rev-vdW-DF2": 0.39, "HSE06+D3(BJ)": 0.53}, {"member": "bare MgO(100)", "r²SCAN+rVV10": 1.16, "PBEsol": 1.28, "rev-vdW-DF2": 1.12, "HSE06+D3(BJ)": 1.19}, {"member": "bare NiAl(110)", "note": "Its own record lists doubts.", "r²SCAN+rVV10": 0.3, "RPBE": 0.29}, {"member": "bare RuAl(110)", "note": "Its own record lists doubts.", "PBEsol": -0.06, "r²SCAN+rVV10": -0.03, "RPBE": -0.02}, {"member": "bare RuO₂(110)", "note": "A reacted structure lies 3.0 eV lower in PBEsol. Its own record lists doubts.", "PBEsol": 0.27, "r²SCAN+rVV10": -0.03, "RPBE": 0.06}, {"member": "bare Si(100), with buckled dimers (p(2×2))", "note": "In rev-vdW-DF2 its lone adatom is another, from a wider search. In PBEsol and rev-vdW-DF2 a structure is from another search. Its own record lists doubts.", "r²SCAN+rVV10": 0.53, "PBEsol": 0.48, "rev-vdW-DF2": 0.47, "HSE06+D3(BJ)": 0.55}, {"member": "bare TaC(100)", "r²SCAN+rVV10": 0.32, "RPBE": 0.34, "PBEsol": 0.35}, {"member": "bare TiC(100)", "r²SCAN+rVV10": 0.89, "RPBE": 0.78, "PBEsol": 0.9}, {"member": "bare TiN(100)", "r²SCAN+rVV10": 0.6, "RPBE": 0.6, "PBEsol": 0.66}, {"member": "bare TiN(111), ending in Ti", "note": "Its own record lists doubts.", "PBEsol": 0.46, "r²SCAN+rVV10": 0.44, "RPBE": 0.4}, {"member": "bare WC(0001), ending in W", "note": "In PBEsol and RPBE a structure is from another search. Its own record lists doubts.", "r²SCAN+rVV10": 0.86, "RPBE": 0.81, "PBEsol": 0.9}, {"member": "bare ZrN(100)", "r²SCAN+rVV10": 0.23, "RPBE": 0.32, "PBEsol": 0.38}, {"member": "bare cubic TaN(100), distorted", "note": "Its own record lists doubts.", "PBEsol": 0.25, "r²SCAN+rVV10": 0.2, "RPBE": 0.18}, {"member": "bare monoclinic HfO₂(-111)", "note": "Its own record lists doubts.", "r²SCAN+rVV10": 0.45, "PBEsol": 0.5, "rev-vdW-DF2": 0.44, "HSE06+D3(BJ)": 0.49}, {"member": "bare rutile TiO₂(110)", "note": "The cluster that the energies use lies wholly beneath the slab's top layer, so they say nothing of how the metal binds to this surface or wets it. Its own record lists doubts.", "r²SCAN+rVV10": -0.36, "PBEsol": -0.56, "rev-vdW-DF2": -0.46, "HSE06+D3(BJ)": 0.29}, {"member": "bare tetragonal W₂N(001), of the β-Mo₂N type", "note": "Its own record lists doubts.", "PBEsol": 0.04, "r²SCAN+rVV10": 0.08, "RPBE": 0.05}, {"member": "bare α-Al₂O₃(0001)", "note": "Its flat form's atoms differ in height by 1.8 Å, so that form isn't a level layer.", "r²SCAN+rVV10": 0.29, "PBEsol": 0.45, "rev-vdW-DF2": 0.3, "HSE06+D3(BJ)": 0.47}, {"member": "bare β-Mo₂N(001)", "note": "Its own record lists doubts.", "PBEsol": 0.17, "r²SCAN+rVV10": 0.22, "RPBE": 0.21}, {"member": "bare β-Si₃N₄(0001)", "note": "Its own record lists doubts.", "r²SCAN+rVV10": -0.67, "HSE06+D3(BJ)": -0.56}, {"member": "bare θ-TaN(0001), ending in Ta", "note": "Its own record lists doubts.", "PBEsol": 0.41, "r²SCAN+rVV10": 0.32, "RPBE": 0.33}, {"member": "graphene", "r²SCAN+rVV10": 0.74, "PBEsol": 0.52, "rev-vdW-DF2": 0.51}, {"member": "hydroxylated monoclinic HfO₂(-111), with 2.3 terminal OH and 2.3 bridging OH per nm²", "note": "Its flat form's atoms differ in height by 1.2 Å, so that form isn't a level layer. Its own record lists doubts.", "r²SCAN+rVV10": 0.29, "PBEsol": 0.43, "rev-vdW-DF2": 0.31, "HSE06+D3(BJ)": 0.35}, {"member": "hydroxylated α-Al₂O₃(0001), with 15.3 bridging OH per nm²", "note": "Its flat form's atoms differ in height by 1.2 Å, so that form isn't a level layer. In PBEsol its lone adatom is another, from a wider search. Its own record lists doubts.", "r²SCAN+rVV10": 0.99, "PBEsol": 0.95, "rev-vdW-DF2": 0.84, "HSE06+D3(BJ)": 0.83}, {"member": "monolayer 1T-HfS₂", "note": "Its flat form's atoms differ in height by 1.0 Å, so that form isn't a level layer. Its own record lists doubts.", "r²SCAN+rVV10": 0.09, "PBEsol": 0.04, "rev-vdW-DF2": -0.07, "HSE06+D3(BJ)": 0.08}, {"member": "monolayer 1T-PtSe₂", "note": "Its flat form's atoms differ in height by 1.4 Å, so that form isn't a level layer. A reacted structure lies 3.5 eV lower in r²SCAN+rVV10. Its own record lists doubts.", "r²SCAN+rVV10": 0.47, "PBEsol": 0.4, "rev-vdW-DF2": 0.3, "HSE06+D3(BJ)": 0.55}, {"member": "monolayer 1T-SnS₂", "note": "Its flat form's atoms differ in height by 1.5 Å, so that form isn't a level layer. A reacted structure lies 5.3 eV lower in r²SCAN+rVV10. Its own record lists doubts.", "r²SCAN+rVV10": 0.62, "PBEsol": 0.38, "rev-vdW-DF2": 0.37, "HSE06+D3(BJ)": 0.71}, {"member": "monolayer MoSe₂", "note": "Its own record lists doubts.", "r²SCAN+rVV10": 0.73, "PBEsol": 0.71, "rev-vdW-DF2": 0.65, "HSE06+D3(BJ)": 0.53}, {"member": "monolayer MoS₂", "note": "Its own record lists doubts.", "r²SCAN+rVV10": 0.65, "PBEsol": 0.67, "rev-vdW-DF2": 0.57, "HSE06+D3(BJ)": 0.51}, {"member": "monolayer MoTe₂", "note": "Its own record lists doubts.", "r²SCAN+rVV10": 0.7, "PBEsol": 0.72, "rev-vdW-DF2": 0.69, "HSE06+D3(BJ)": 0.41}, {"member": "monolayer WSe₂", "note": "Its own record lists doubts.", "r²SCAN+rVV10": 1.02, "PBEsol": 0.92, "rev-vdW-DF2": 0.85, "HSE06+D3(BJ)": 0.93}, {"member": "monolayer WS₂", "note": "Its own record lists doubts.", "r²SCAN+rVV10": 0.96, "PBEsol": 0.88, "rev-vdW-DF2": 0.79, "HSE06+D3(BJ)": 0.92}, {"member": "monolayer h-BN", "r²SCAN+rVV10": 1.46, "PBEsol": 1.48, "rev-vdW-DF2": 1.29, "HSE06+D3(BJ)": 1.29}, {"member": "α-cristobalite SiO₂(101) with 2.4 OSiMe₃ and 2.4 OH per nm²", "note": "In r²SCAN+rVV10 the lone adatom has sunk into the surface, while 2 of the 4 atoms of the cluster that the energies use lie over 1.5 Å higher. So its bindings against lone adatoms include the cost of bringing those up, and don't say how atoms bind when they meet on top of the surface. Its flat form's atoms differ in height by 1.5 Å, so that form isn't a level layer. Its heaped form reaches 3.4 Å deeper than the flat one, into the surface or a hollow of it, and so isn't a mound on top. A reacted structure lies 1.8 eV lower in r²SCAN+rVV10. Its own record lists doubts.", "r²SCAN+rVV10": 1.06, "PBEsol": 1.14, "rev-vdW-DF2": 0.92, "HSE06+D3(BJ)": 0.87}, {"member": "α-cristobalite SiO₂(101) with 4.9 F per nm²", "note": "A reacted structure lies 1.3 eV lower in r²SCAN+rVV10. Its own record lists doubts.", "r²SCAN+rVV10": 1.48, "PBEsol": 1.6, "rev-vdW-DF2": 1.32, "HSE06+D3(BJ)": 1.3}, {"member": "α-cristobalite SiO₂(101) with 4.9 single silanols per nm²", "note": "Its flat form's atoms differ in height by 1.3 Å, so that form isn't a level layer. A reacted structure lies 0.4 eV lower in r²SCAN+rVV10. Its own record lists doubts.", "r²SCAN+rVV10": 1.2, "PBEsol": 1.19, "rev-vdW-DF2": 1.05, "HSE06+D3(BJ)": 1.05}, {"member": "β-Si₃N₄(10-10) with 4.5 NH₂ and 4.5 NH per nm²", "note": "Its own record lists doubts.", "r²SCAN+rVV10": 1.14, "PBEsol": 1.2, "rev-vdW-DF2": 1.03, "HSE06+D3(BJ)": 1.11}, {"member": "θ-TaN(0001), with a full layer of NH in the places of the next N", "note": "A reacted structure lies 2.2 eV lower in PBEsol. Its own record lists doubts.", "PBEsol": -0.5, "r²SCAN+rVV10": -0.6, "RPBE": -0.4}], "agreement": {"margin": 0.04, "PBEsol against r²SCAN+rVV10": {"on_each_member's_sign": {"agree": 54, "disagree": 0, "too_close_to_tell": 5}, "on_each_pair's_order": {"agree": 1498, "disagree": 36, "too_close_to_tell": 177}, "mean_difference": 0.0039, "mean_absolute_difference_as_percent_of_the_mean_size": 13.1, "mean_absolute_difference_in_changes_between_members_as_percent_of_their_mean_size": 20.4}, "RPBE against r²SCAN+rVV10": {"on_each_member's_sign": {"agree": 31, "disagree": 0, "too_close_to_tell": 3}, "on_each_pair's_order": {"agree": 474, "disagree": 7, "too_close_to_tell": 80}, "mean_difference": 0.00529, "mean_absolute_difference_as_percent_of_the_mean_size": 16.1, "mean_absolute_difference_in_changes_between_members_as_percent_of_their_mean_size": 24.0}, "HSE06+D3(BJ) against r²SCAN+rVV10": {"on_each_member's_sign": {"agree": 27, "disagree": 1, "too_close_to_tell": 1}, "on_each_pair's_order": {"agree": 343, "disagree": 19, "too_close_to_tell": 44}, "mean_difference": -0.0348, "mean_absolute_difference_as_percent_of_the_mean_size": 17.0, "mean_absolute_difference_in_changes_between_members_as_percent_of_their_mean_size": 30.5}, "rev-vdW-DF2 against r²SCAN+rVV10": {"on_each_member's_sign": {"agree": 26, "disagree": 1, "too_close_to_tell": 1}, "on_each_pair's_order": {"agree": 336, "disagree": 6, "too_close_to_tell": 36}, "mean_difference": -0.0986, "mean_absolute_difference_as_percent_of_the_mean_size": 14.7, "mean_absolute_difference_in_changes_between_members_as_percent_of_their_mean_size": 18.4}}}, {"quantity": "energy per atom over the bulk metal, in eV", "methods_and_checks": ["Slab DFT in our DFT code, on the lowest flat and heaped clusters that a search with learned potentials and DFT found. Each semilocal method relaxed those, and any hybrid's or VASP's values are single points. A positive binding is a gain. One that breaks or much stretches a bond of the slab counts as reacted, and is used only where no other was found, or where most clusters react. A cluster is heaped if an atom sits on top of others, or stands over 1.2 Å above one and clearly further from the slab, so an upright one counts. Any other is called flat, and can be tilted, puckered or even three-dimensional. Either may be a saddle. This method missed our own marks against measurements. In r²SCAN+rVV10, dimers' binding on metals had a median error of 47% (0.09 eV; always guessing the measured median gives 34%), too strong in 6 of 14, with the right sign in 10 of 11 changes over 0.1 eV. Lone atoms' binding, nearly all on metals, had a median error of 26% (0.53 eV; always guessing the measured median gives 15%), too strong in 21 of 26, with the right sign in 48 of 62 changes over 0.1 eV. Whether the flat cluster of six is the lower gave the observed wetting in 50 of 59 pairs, and wrongly said 'wets' in 9 and 'does not wet' in 0, while guessing that metals alone are wetted gets 50. No nitride, silica or passivated face was among these. The search can miss a form's lowest cluster, and the slab, its mesh or a sheet's cell can be too small. A search of twice the effort from another seed, on 25 random pairs whose surface mostly stays intact, ended over 0.1 eV lower for 8 of 129 structures and as much higher for 1 (by at most 1.2 eV, or 11% of that one's binding against free atoms). It found 6 forms that the first hadn't, and missed 3. With a denser mesh (and a metal one layer thicker) or a wider sheet, the binding per atom of 12 clusters of four against free atoms moved by at most 0.09 eV (2%). Heaped less flat moved by at most 0.11 eV (10% of its mean size), but for one case whose new search missed the lowest heap, by 2.0 eV."], "members": [{"member": "4H-SiC(0001), with one H on each top Si atom", "note": "In PBEsol its lone adatom is another, from a wider search. Its own record lists doubts.", "r²SCAN+rVV10": 1.98, "PBEsol": 1.89, "rev-vdW-DF2": 1.66}, {"member": "Ag(111)", "r²SCAN+rVV10": 0.47, "RPBE": 0.53, "PBEsol": 0.41}, {"member": "Al(111)", "r²SCAN+rVV10": 0.44, "RPBE": 0.34, "PBEsol": 0.42}, {"member": "Co(0001)", "note": "Its own record lists doubts.", "RPBE": -0.29, "r²SCAN+rVV10": -0.35}, {"member": "Cu(100)", "note": "Its own record lists doubts.", "r²SCAN+rVV10": -0.28, "RPBE": -0.11, "PBEsol": -0.25}, {"member": "Cu(111)", "note": "Its own record lists doubts.", "r²SCAN+rVV10": 0.07, "RPBE": 0.18, "PBEsol": 0.09}, {"member": "Ir(111)", "r²SCAN+rVV10": -1.18, "RPBE": -0.94, "PBEsol": -1.06}, {"member": "Mo(110)", "r²SCAN+rVV10": -0.79, "RPBE": -0.66, "PBEsol": -0.72}, {"member": "Pt(111)", "note": "A reacted structure lies 0.3 eV lower in r²SCAN+rVV10. Its own record lists doubts.", "r²SCAN+rVV10": -1.42, "RPBE": -1.17, "PBEsol": -1.28}, {"member": "Rh(111)", "note": "Its own record lists doubts.", "PBEsol": -1.09, "r²SCAN+rVV10": -1.15, "RPBE": -0.95}, {"member": "Ru(0001)", "note": "Its own record lists doubts.", "r²SCAN+rVV10": -0.92, "RPBE": -0.74, "PBEsol": -0.86}, {"member": "Ru(0001), with a full layer of H in fcc hollows", "note": "A reacted structure lies 0.7 eV lower in r²SCAN+rVV10. Its own record lists doubts.", "r²SCAN+rVV10": 0.24, "RPBE": 0.35, "PBEsol": 0.2}, {"member": "Ru(0001), with a quarter layer of O in hcp hollows (2×2)", "note": "A reacted structure lies 3.5 eV lower in r²SCAN+rVV10. Its own record lists doubts.", "r²SCAN+rVV10": -0.51, "RPBE": -0.32, "PBEsol": -0.46}, {"member": "Si(111), with one CH₃ on each top Si atom", "note": "A cluster on top may be only metastable, and bindings can't be compared between metals here. Its own record lists doubts.", "r²SCAN+rVV10": 2.02, "PBEsol": 2.01, "rev-vdW-DF2": 1.76}, {"member": "Si(111), with one H on each top Si atom", "note": "Its flat form's atoms differ in height by 1.4 Å, so that form isn't a level layer. A reacted structure lies 2.1 eV lower in r²SCAN+rVV10. Its own record lists doubts.", "r²SCAN+rVV10": 1.82}, {"member": "Ta(110)", "r²SCAN+rVV10": -0.55, "RPBE": -0.44, "PBEsol": -0.43}, {"member": "Ti(0001)", "note": "Its own record lists doubts.", "PBEsol": -0.36, "r²SCAN+rVV10": -0.26, "RPBE": -0.31}, {"member": "TiN(111), with a full layer of F in the places of the next N", "note": "A reacted structure lies 3.6 eV lower in r²SCAN+rVV10. Its own record lists doubts.", "r²SCAN+rVV10": 1.98, "RPBE": 1.67, "PBEsol": 1.99}, {"member": "TiN(111), with a full layer of NH in the places of the next N", "note": "A reacted structure lies 1.7 eV lower in r²SCAN+rVV10. Its own record lists doubts.", "r²SCAN+rVV10": 0.38, "RPBE": 0.44, "PBEsol": 0.3}, {"member": "TiN(111), with a full layer of O in the places of the next N", "note": "Its own record lists doubts.", "r²SCAN+rVV10": 0.14, "RPBE": 0.19, "PBEsol": 0.16}, {"member": "W(110)", "r²SCAN+rVV10": -0.87, "RPBE": -0.72, "PBEsol": -0.77}, {"member": "a free monolayer of MoS₂, with one top S in 16 missing", "note": "Its flat form's atoms differ in height by 1.5 Å, so that form isn't a level layer. Its own record lists doubts.", "r²SCAN+rVV10": 0.75, "PBEsol": 0.69, "rev-vdW-DF2": 0.57}, {"member": "bare C54-TiSi₂(001)", "note": "Its own record lists doubts.", "r²SCAN+rVV10": -0.04, "RPBE": 0.02, "PBEsol": -0.02}, {"member": "bare CoSi₂(111), ending in a Si–Co–Si trilayer", "note": "Its flat form's atoms differ in height by 1.0 Å, so that form isn't a level layer.", "r²SCAN+rVV10": -0.56, "RPBE": -0.36}, {"member": "bare GaAs(110)", "note": "Its flat form's atoms differ in height by 1.1 Å, so that form isn't a level layer. Its heaped form reaches 1.4 Å deeper than the flat one, into the surface or a hollow of it, and so isn't a mound on top. Its own record lists doubts.", "r²SCAN+rVV10": 0.76, "PBEsol": 0.75, "rev-vdW-DF2": 0.61}, {"member": "bare GaN(10-10)", "note": "Its own record lists doubts.", "r²SCAN+rVV10": 0.06, "PBEsol": 0.17, "rev-vdW-DF2": -0.09}, {"member": "bare Ge(100), with buckled dimers (p(2×2))", "note": "Its heaped form reaches 1.6 Å deeper than the flat one, into the surface or a hollow of it, and so isn't a mound on top. Its own record lists doubts.", "r²SCAN+rVV10": 0.26, "PBEsol": 0.29, "rev-vdW-DF2": 0.23}, {"member": "bare InP(110)", "note": "Its flat form's atoms differ in height by 1.1 Å, so that form isn't a level layer. Its heaped form reaches 1.5 Å deeper than the flat one, into the surface or a hollow of it, and so isn't a mound on top. A reacted structure lies 0.7 eV lower in r²SCAN+rVV10. Its own record lists doubts.", "r²SCAN+rVV10": 0.68, "PBEsol": 0.69, "rev-vdW-DF2": 0.51}, {"member": "bare MgO(100)", "r²SCAN+rVV10": 1.11, "PBEsol": 1.12, "rev-vdW-DF2": 0.98}, {"member": "bare NiAl(110)", "note": "Its own record lists doubts.", "r²SCAN+rVV10": -0.03, "RPBE": 0.08}, {"member": "bare RuAl(110)", "note": "Its own record lists doubts.", "PBEsol": -0.71, "r²SCAN+rVV10": -0.77, "RPBE": -0.59}, {"member": "bare RuO₂(110)", "note": "A reacted structure lies 3.0 eV lower in PBEsol. Its own record lists doubts.", "PBEsol": -1.02, "r²SCAN+rVV10": -1.18, "RPBE": -0.82}, {"member": "bare Si(100), with buckled dimers (p(2×2))", "note": "In rev-vdW-DF2 its lone adatom is another, from a wider search. In PBEsol and rev-vdW-DF2 a structure is from another search. Its own record lists doubts.", "r²SCAN+rVV10": -0.07, "PBEsol": -0.03, "rev-vdW-DF2": -0.12}, {"member": "bare TaC(100)", "r²SCAN+rVV10": 0.07, "RPBE": 0.17, "PBEsol": 0.08}, {"member": "bare TiC(100)", "r²SCAN+rVV10": -0.02, "RPBE": 0.12, "PBEsol": 0.0}, {"member": "bare TiN(100)", "r²SCAN+rVV10": 0.29, "RPBE": 0.46, "PBEsol": 0.35}, {"member": "bare TiN(111), ending in Ti", "note": "Its own record lists doubts.", "PBEsol": -0.51, "r²SCAN+rVV10": -0.52, "RPBE": -0.47}, {"member": "bare WC(0001), ending in W", "note": "In PBEsol and RPBE a structure is from another search. Its own record lists doubts.", "r²SCAN+rVV10": -0.59, "RPBE": -0.43, "PBEsol": -0.52}, {"member": "bare ZrN(100)", "r²SCAN+rVV10": -0.06, "RPBE": 0.15, "PBEsol": 0.06}, {"member": "bare cubic TaN(100), distorted", "note": "Its own record lists doubts.", "PBEsol": 0.2, "r²SCAN+rVV10": 0.16, "RPBE": 0.35}, {"member": "bare monoclinic HfO₂(-111)", "note": "Its own record lists doubts.", "r²SCAN+rVV10": 0.87, "PBEsol": 0.92, "rev-vdW-DF2": 0.76}, {"member": "bare rutile TiO₂(110)", "note": "The cluster that the energies use lies wholly beneath the slab's top layer, so they say nothing of how the metal binds to this surface or wets it. Its own record lists doubts.", "r²SCAN+rVV10": -0.94, "PBEsol": -0.83, "rev-vdW-DF2": -0.86}, {"member": "bare tetragonal W₂N(001), of the β-Mo₂N type", "note": "Its own record lists doubts.", "PBEsol": -0.74, "r²SCAN+rVV10": -0.84, "RPBE": -0.52}, {"member": "bare α-Al₂O₃(0001)", "note": "Its flat form's atoms differ in height by 1.8 Å, so that form isn't a level layer.", "r²SCAN+rVV10": 0.56, "PBEsol": 0.62, "rev-vdW-DF2": 0.42}, {"member": "bare β-Mo₂N(001)", "note": "Its own record lists doubts.", "PBEsol": -0.52, "r²SCAN+rVV10": -0.55, "RPBE": -0.27}, {"member": "bare β-Si₃N₄(0001)", "note": "Its own record lists doubts.", "r²SCAN+rVV10": -0.77}, {"member": "bare θ-TaN(0001), ending in Ta", "note": "Its own record lists doubts.", "PBEsol": -0.68, "r²SCAN+rVV10": -0.76, "RPBE": -0.63}, {"member": "graphene", "r²SCAN+rVV10": 1.99, "PBEsol": 2.02, "rev-vdW-DF2": 1.73}, {"member": "hydroxylated monoclinic HfO₂(-111), with 2.3 terminal OH and 2.3 bridging OH per nm²", "note": "Its flat form's atoms differ in height by 1.2 Å, so that form isn't a level layer. Its own record lists doubts.", "r²SCAN+rVV10": 1.0, "PBEsol": 1.08, "rev-vdW-DF2": 0.9}, {"member": "hydroxylated α-Al₂O₃(0001), with 15.3 bridging OH per nm²", "note": "Its flat form's atoms differ in height by 1.2 Å, so that form isn't a level layer. In PBEsol its lone adatom is another, from a wider search. Its own record lists doubts.", "r²SCAN+rVV10": 1.43, "PBEsol": 1.47, "rev-vdW-DF2": 1.28}, {"member": "monolayer 1T-HfS₂", "note": "Its flat form's atoms differ in height by 1.0 Å, so that form isn't a level layer. Its own record lists doubts.", "r²SCAN+rVV10": 1.26, "PBEsol": 0.92, "rev-vdW-DF2": 0.88}, {"member": "monolayer 1T-PtSe₂", "note": "Its flat form's atoms differ in height by 1.4 Å, so that form isn't a level layer. A reacted structure lies 3.5 eV lower in r²SCAN+rVV10. Its own record lists doubts.", "r²SCAN+rVV10": 1.25, "PBEsol": 1.16, "rev-vdW-DF2": 1.01}, {"member": "monolayer 1T-SnS₂", "note": "Its flat form's atoms differ in height by 1.5 Å, so that form isn't a level layer. A reacted structure lies 5.3 eV lower in r²SCAN+rVV10. Its own record lists doubts.", "r²SCAN+rVV10": 0.69, "PBEsol": 0.53, "rev-vdW-DF2": 0.25}, {"member": "monolayer MoSe₂", "note": "Its own record lists doubts.", "r²SCAN+rVV10": 1.63, "PBEsol": 1.55, "rev-vdW-DF2": 1.34}, {"member": "monolayer MoS₂", "note": "Its own record lists doubts.", "r²SCAN+rVV10": 1.56, "PBEsol": 1.49, "rev-vdW-DF2": 1.26}, {"member": "monolayer MoTe₂", "note": "Its own record lists doubts.", "r²SCAN+rVV10": 1.6, "PBEsol": 1.52, "rev-vdW-DF2": 1.33}, {"member": "monolayer WSe₂", "note": "Its own record lists doubts.", "r²SCAN+rVV10": 1.72, "PBEsol": 1.64, "rev-vdW-DF2": 1.42}, {"member": "monolayer WS₂", "note": "Its own record lists doubts.", "r²SCAN+rVV10": 1.68, "PBEsol": 1.61, "rev-vdW-DF2": 1.37}, {"member": "monolayer h-BN", "r²SCAN+rVV10": 1.98, "PBEsol": 1.97, "rev-vdW-DF2": 1.73}, {"member": "α-cristobalite SiO₂(101) with 2.4 OSiMe₃ and 2.4 OH per nm²", "note": "Its flat form's atoms differ in height by 1.5 Å, so that form isn't a level layer. Its heaped form reaches 3.4 Å deeper than the flat one, into the surface or a hollow of it, and so isn't a mound on top. A reacted structure lies 1.8 eV lower in r²SCAN+rVV10. Its own record lists doubts.", "r²SCAN+rVV10": 1.87, "PBEsol": 1.91, "rev-vdW-DF2": 1.64}, {"member": "α-cristobalite SiO₂(101) with 4.9 F per nm²", "note": "A reacted structure lies 1.3 eV lower in r²SCAN+rVV10. Its own record lists doubts.", "r²SCAN+rVV10": 2.02, "PBEsol": 2.05, "rev-vdW-DF2": 1.77}, {"member": "α-cristobalite SiO₂(101) with 4.9 single silanols per nm²", "note": "Its flat form's atoms differ in height by 1.3 Å, so that form isn't a level layer. A reacted structure lies 0.4 eV lower in r²SCAN+rVV10. Its own record lists doubts.", "r²SCAN+rVV10": 1.82, "PBEsol": 1.82, "rev-vdW-DF2": 1.6}, {"member": "β-Si₃N₄(10-10) with 4.5 NH₂ and 4.5 NH per nm²", "note": "Its own record lists doubts.", "r²SCAN+rVV10": 1.31, "PBEsol": 1.33, "rev-vdW-DF2": 1.11}, {"member": "θ-TaN(0001), with a full layer of NH in the places of the next N", "note": "A reacted structure lies 2.2 eV lower in PBEsol. Its own record lists doubts.", "PBEsol": 0.52, "r²SCAN+rVV10": 0.33, "RPBE": 0.6}], "agreement": {"margin": 0.04, "PBEsol against r²SCAN+rVV10": {"on_each_member's_sign": {"agree": 55, "disagree": 1, "too_close_to_tell": 3}, "on_each_pair's_order": {"agree": 1634, "disagree": 7, "too_close_to_tell": 70}, "mean_difference": 0.0166, "mean_absolute_difference_as_percent_of_the_mean_size": 7.4, "mean_absolute_difference_in_changes_between_members_as_percent_of_their_mean_size": 7.7}, "RPBE against r²SCAN+rVV10": {"on_each_member's_sign": {"agree": 30, "disagree": 1, "too_close_to_tell": 3}, "on_each_pair's_order": {"agree": 506, "disagree": 8, "too_close_to_tell": 47}, "mean_difference": 0.134, "mean_absolute_difference_as_percent_of_the_mean_size": 29.1, "mean_absolute_difference_in_changes_between_members_as_percent_of_their_mean_size": 17.9}, "rev-vdW-DF2 against r²SCAN+rVV10": {"on_each_member's_sign": {"agree": 27, "disagree": 1}, "on_each_pair's_order": {"agree": 351, "disagree": 2, "too_close_to_tell": 25}, "mean_difference": -0.207, "mean_absolute_difference_as_percent_of_the_mean_size": 17.1, "mean_absolute_difference_in_changes_between_members_as_percent_of_their_mean_size": 15.0}}}]}